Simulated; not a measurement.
{"formula": "LaRuSn", "space_group": "Pnma", "property": "Bader charges", "method": {"name": "r²SCAN, with Bader's analysis of the density", "program": "our DFT code", "known_error": "In our tests on over 100 crystals, our DFT code's and VASP's mean charges of an element differed by 0.01 e in the median, and by about 0.3 e at most, in perchlorates, where our DFT code's match a calculation with all the electrons."}, "notes": ["A Bader charge is not an oxidation state: in a salt it's usually smaller, and in an alloy it also counts how the atoms share the space.", "Our own script averages the atoms' charges, and gives any maximum of the density on a bond between two like atoms of a non-metal or metalloid to those atoms.", "Electrons between the atoms, as in an electride, count as an atom's unless the density has a maximum there.", "The values leave out spin–orbit coupling."], "structure": {"cell": {"a": 7.783, "b": 4.951, "c": 7.265}, "sites": [["La", "4c", 0.0392, 0.25, 0.1877], ["Ru", "4c", 0.3513, 0.25, 0.9481], ["Sn", "4c", 0.1902, 0.25, 0.6181]], "relaxed_in": "r²SCAN", "starting_structure": "a guess, made by putting other elements into another crystal's structure, and relaxing or resizing it with learned potentials"}, "values": {"mean_charges_e": {"La": 1.31, "Ru": -1.04, "Sn": -0.27}, "mean_basin_volumes_Å3": {"La": 22.7, "Ru": 23.1, "Sn": 24.2}}, "ground_state": {"method": "r²SCAN", "program": "our DFT code", "energy_above_hull_meV_per_atom": 42, "magnetic_order": "none"}, "notes_on_the_results": {"notes": ["The remaining notes are on the crystal's structure and ground state.", "The crystal lies 42 meV per atom above another structure of this formula, one built by analogy with a form of CeRuSn, in space group C2/m."]}, "run_times": {"this_property": ["Our DFT code, r²SCAN single point with Bader charges (12 atoms, 320 k-points): 17 s on 16 vCPUs (AMD EPYC)."]}}